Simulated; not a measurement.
{"material": "P2₁/c La₂Si₂O₇(011) on Pm-3m TlCl(100)", "family": "junctions of semiconductors and insulators", "design": {"substrate": "TlCl", "film": "La2Si2O7", "fit": 1}, "method": "One abrupt interface between two stoichiometric slabs in vacuum, at 0 K, with the film strained to the substrate. Indices are on the axes of each space group's standard setting. Each crystal was relaxed beforehand in r²SCAN+rVV10 in VASP. The learned potential PET-MAD ranked its faces and endings, and with D3 chose the arrangement, and but for magnetic metals and some other magnets set the film's thinning and inner displacements and each slab's far face, which DFT holds as they are. r²SCAN+rVV10 in our DFT code (PAW, 480 eV, dipole correction) relaxed up to 6 Å on each side of the interface, and the same atoms of each slab alone, for up to three pairs of endings. The values are those of the pair with the highest work of separation less the cost of its two cuts, which is the potential's less what the bare slabs gain in DFT. Band edges are those of the unstrained bulk crystals in HSE06, plus any spin–orbit shift, lined up by the atoms' potentials in each slab's middle, and followed to the interface along any field there. The spin–orbit shifts of TlCl are HSE06's own, on that build. They're how far the whole zone's edges move, against the mean potential, when the coupling is turned on. The spin–orbit shifts of La₂Si₂O₇ are from r²SCAN in VASP.", "check_against_measurements": {"summary": "The valence offsets were compared with published measurements on 103 pairs, whatever face was measured, and the conduction offsets on 40, many of them derived from measured gaps. They were 0.91 and 0.93 eV off (root mean square). Half of the valence offsets were within 0.38 eV, but 19 missed by over 1 eV, and the worst by 3.9 eV. Sorted afterwards, those with a face that is said to be made neutral by a partly filled plane, or with a warning of a field, did no better than predicting no change, and those with a gap of over 6 eV were about 1.2 eV off. The work and the dipole are unchecked. About a fifth of the library was added after this comparison: most of its magnets, ordered alloys and semimetals, every crystal of over 24 atoms, and those with Pr, Nd or a noble gas.", "properties": {"valence offset": {"bar": "missed, with a mean error in a change of 0.92 eV, against a bar of 0.35 and 1.76 for predicting no change", "least_change_taken_as_resolved": "0.95 eV"}, "conduction offset": {"bar": "missed, with a mean error in a change of 0.70 eV, against a bar of 0.35 and 1.42 for predicting no change", "least_change_taken_as_resolved": "0.95 eV"}}}, "warnings": ["Only those faces of La₂Si₂O₇ that have small cells were tried, so it may have one of lower energy.", "Nothing tests how far the two crystals would react in time, or whether this interface could be grown. Other faces, endings or oxygen contents can give very different values."], "caution": "Some of these results are doubtful; see the notes after them.", "substrate": {"formula": "TlCl", "space_group": "Pm-3m", "lattice_lengths_A": [3.796, 3.796, 3.796], "face": "(100)", "cells_in_the_ending": 2, "outer_planes_before_relaxing": "Tl, Cl₂ at 1.9 Å", "on_the_relaxed_bare_face": "each element's outermost atom lies at a depth of 0.0 Å for Tl and 1.5 Å for Cl", "hse06_gap_eV": 2.22, "r2scan_rvv10_gap_without_spin_orbit_coupling_eV": 2.37, "spin_orbit_coupling_included": true, "bare_ionisation_energy_eV": 5.14, "bare_electron_affinity_eV": 2.92}, "film": {"formula": "La2Si2O7", "space_group": "P2_1/c", "lattice_lengths_A": [5.424, 8.746, 14.177], "face": "(011)", "cells_in_the_ending": 1, "outer_planes_before_relaxing": "La, La at 0.4 Å, O₂ at 0.9 Å, O₃ at 1.4 Å (the cut goes through a plane of La₂O, and leaves it partly filled, with La)", "on_the_relaxed_bare_face": "each element's outermost atom lies at a depth of 0.0 Å for La, 0.2 Å for O and 1.3 Å for Si", "note": "The lattice lengths are the unstrained crystal's, and the bare levels the strained film's.", "hse06_gap_eV": 6.95, "r2scan_rvv10_gap_without_spin_orbit_coupling_eV": 5.57, "spin_orbit_coupling_included": true, "bare_ionisation_energy_eV": 5.29, "bare_electron_affinity_eV": -1.66}, "fit": "1 cell of La₂Si₂O₇(011) on 6 of TlCl(100), with [100] along [011], in 86.5 Å² and 192 atoms; the film is strained by +2.1% and −1.1% in the plane and −0.5% along its normal", "values": {"valence_offset_eV": -1.14, "conduction_offset_eV": 3.59, "work_of_separation_J_per_m2": 0.98, "shortest_distance_across_A": 2.55, "interface_dipole_eV": -0.98, "alignment": "straddling (type I), with the lower conduction edge in TlCl and the higher valence edge in TlCl"}, "standard_errors": {}, "definitions": {"valence_offset_eV": "The film's valence edge less the substrate's.", "conduction_offset_eV": "The film's conduction edge less the substrate's.", "work_of_separation_J_per_m2": "The energy to part the interface into two relaxed slabs, with the film still strained.", "shortest_distance_across_A": "The shortest distance between an atom of the substrate and one of the film.", "interface_dipole_eV": "How far joining raises the film's levels against the substrate's, from where a common vacuum level puts them."}, "search": ["the learned potential PET-MAD, with D3's dispersion, relaxed 32 placings, and has a work of separation of 0.94 J/m² for this one", "TlCl(100) is made neutral by a partly filled outer plane, and ends, before relaxing and in 2 cells of its face, in Tl, Cl₂ at 1.9 Å", "La₂Si₂O₇ ends, before relaxing and in one cell of its face, in La, La at 0.4 Å, O₂ at 0.9 Å, O₃ at 1.4 Å (the cut goes through a plane of La₂O, and leaves it partly filled, with La)"], "other_endings": [], "bonding": "shortest distance across 2.55 Å (O–Tl, the film's atom first); contacts within 1.17 times their covalent radii and 0.7 Å of both atoms' shortest: La–Cl 6.9 per nm² at 3.03–3.43 Å", "structure": {"cell_A": [[3.796, 3.796, 0.0], [-11.389, 11.389, 0.0], [0.0, 0.0, 53.76]], "symbols": "Tl Cl Cl Tl Tl Cl Cl Tl Tl Cl Cl Tl Tl Cl Cl Tl Tl Cl Cl Tl Tl Cl Cl Tl Tl Cl Cl Tl Tl Cl Cl Tl Tl Cl Cl Tl Tl Cl Cl Tl Tl Cl Cl Tl Tl Cl Cl Tl Tl Cl Cl Tl Tl Cl Cl Tl Tl Cl Cl Tl La La O O O O O La O Si O O Si O Si Si O O O La O O O O La O O O Si Si O Si O O Si O La O O O O O La La La La O O O O O La O Si O O Si O Si Si O O O La O O O O La O O O Si Si O Si O O Si O La O O O O O La La La La O O O O O La O Si O O Si O Si Si O O O La O O O O La O O O Si Si O Si O O Si O La O O O O O La La", "substrate_atoms": 60, "positions_from_the_learned_potential_A": [[-11.39, 11.39, 6.64], [-1.9, 5.69, 8.14], [-1.89, 1.91, 8.14], [3.79, 3.8, 10.36], [0.0, 3.8, 9.82], [-1.9, 5.69, 12.03], [1.9, 5.69, 12.03], [0.0, 0.0, 13.93], [-0.0, 3.8, 13.93], [-1.9, 5.69, 15.83], [1.9, 5.69, 15.83], [0.0, 0.0, 17.73], [-0.0, 3.8, 17.73], [-1.9, 5.81, 19.7], [-1.91, 1.96, 19.67], [-0.07, 0.16, 21.56], [0.01, 3.87, 21.68], [-1.51, 5.79, 23.58], [-1.86, 2.03, 23.51], [0.53, 2.33, 26.0], [-3.79, 3.79, 6.64], [-5.7, 9.49, 8.14], [-5.69, 5.7, 8.14], [-0.0, 7.59, 10.36], [-3.8, 7.6, 9.82], [-5.69, 9.49, 12.03], [-1.9, 9.49, 12.03], [-3.8, 3.8, 13.93], [-3.8, 7.59, 13.93], [-5.69, 9.49, 15.83], [-1.9, 9.49, 15.83], [-3.8, 3.8, 17.73], [-3.8, 7.59, 17.73], [-5.69, 9.42, 19.78], [-1.99, 9.48, 19.78], [-3.7, 3.81, 21.59], [-3.79, 7.52, 21.61], [-5.94, 9.22, 23.95], [-2.35, 9.36, 23.72], [-3.79, 6.79, 25.37], [-7.59, 7.59, 6.64], [-9.49, 13.28, 8.14], [-9.48, 9.5, 8.14], [-3.8, 11.39, 10.36], [-7.59, 11.39, 9.82], [-9.49, 13.29, 12.03], [-5.69, 13.29, 12.03], [-7.59, 7.59, 13.93], [-7.59, 11.39, 13.93], [-9.49, 13.29, 15.83], [-5.69, 13.29, 15.83], [-7.59, 7.59, 17.73], [-7.59, 11.39, 17.73], [-9.44, 13.27, 19.53], [-5.7, 13.24, 19.72], [-3.79, 11.38, 21.59], [-7.63, 11.46, 21.33], [-9.41, 13.36, 23.05], [-5.81, 12.82, 23.79], [-8.1, 11.3, 24.84], [-0.01, 3.19, 47.12], [-4.33, 7.67, 46.83], [0.06, 0.93, 46.88], [2.18, 2.68, 46.52], [-2.87, 9.52, 46.63], [-5.99, 8.88, 46.3], [0.42, 5.27, 46.49], [-8.8, 11.67, 45.92], [-4.21, 5.6, 45.68], [3.17, 3.75, 45.78], [-1.69, 3.33, 45.59], [-2.2, 7.29, 45.65], [-1.93, 8.88, 45.49], [-6.51, 11.31, 45.25], [1.21, 5.81, 45.18], [-6.64, 9.7, 45.07], [-6.99, 14.41, 45.04], [-8.25, 9.51, 44.94], [2.26, 4.63, 44.73], [-2.2, 5.38, 44.28], [-2.39, 9.27, 43.94], [0.21, 6.13, 43.96], [-8.64, 12.35, 43.83], [-5.9, 9.14, 43.72], [-6.15, 12.91, 43.33], [0.71, 2.18, 42.75], [-3.89, 5.04, 42.58], [-1.37, 3.91, 42.53], [-1.71, 8.71, 42.57], [-9.42, 12.58, 42.45], [-2.05, 7.13, 42.31], [-6.23, 9.39, 42.16], [-6.1, 10.98, 41.8], [-9.92, 11.19, 41.78], [-0.21, 3.08, 41.79], [-7.76, 9.0, 41.74], [0.39, 6.48, 41.61], [-8.3, 13.22, 41.46], [-2.14, 9.57, 41.28], [-5.15, 8.66, 41.21], [0.69, 4.11, 40.89], [-1.03, 2.18, 40.67], [-3.73, 6.74, 40.49], [-3.94, 10.72, 40.35], [-8.0, 11.06, 40.05], [3.18, 3.65, 39.9], [-3.31, 4.42, 39.72], [-1.23, 6.28, 39.5], [-6.79, 13.11, 39.18], [-9.8, 12.22, 39.12], [-3.64, 8.57, 38.93], [-0.93, 3.91, 38.79], [-7.97, 8.99, 38.65], [-0.34, 7.31, 38.6], [-5.81, 6.8, 38.61], [-5.83, 10.8, 38.6], [-5.7, 12.4, 38.24], [1.53, 3.27, 38.1], [-2.53, 9.21, 37.93], [1.18, 1.7, 37.83], [0.84, 6.58, 37.77], [-0.43, 1.55, 37.73], [-1.27, 8.22, 37.64], [-5.75, 8.78, 37.14], [-6.0, 12.68, 36.67], [-3.38, 9.49, 36.59], [-0.68, 4.38, 36.57], [-9.45, 12.57, 36.48], [1.68, 5.09, 36.01], [-2.79, 5.66, 35.52], [-7.43, 8.53, 35.43], [-4.9, 7.3, 35.37], [-5.25, 12.17, 35.32], [-1.53, 4.66, 35.23], [-5.59, 10.6, 35.05], [-9.75, 12.86, 34.92], [1.77, 3.07, 34.56], [-2.05, 3.28, 34.54], [-3.73, 6.56, 34.55], [0.11, 1.09, 34.5], [-3.13, 9.96, 34.37], [-0.43, 5.31, 34.22], [-5.66, 13.04, 34.04], [-8.66, 12.14, 33.97], [-2.83, 7.58, 33.65], [-4.55, 5.65, 33.43], [-7.25, 10.22, 33.25], [-7.45, 14.2, 33.11], [-0.13, 3.15, 32.81], [-0.33, 7.13, 32.66], [-6.83, 7.89, 32.48], [-4.75, 9.76, 32.26], [1.08, 5.2, 31.94], [-1.92, 4.3, 31.88], [-7.16, 12.05, 31.69], [-4.45, 7.38, 31.55], [-0.1, 1.08, 31.41], [-3.86, 10.79, 31.37], [-9.34, 10.31, 31.44], [2.06, 2.88, 31.45], [2.17, 4.46, 31.02], [-2.01, 6.74, 30.86], [-6.03, 12.72, 30.74], [-2.36, 5.17, 30.59], [-2.72, 9.98, 30.57], [-3.98, 5.01, 30.56], [-4.77, 11.74, 30.43], [-9.29, 12.36, 29.9], [1.85, 4.61, 29.45], [-6.85, 13.04, 29.4], [-4.15, 7.58, 29.25], [-1.67, 4.64, 29.22], [-1.84, 8.55, 28.76], [-6.18, 9.18, 28.67], [0.4, 0.6, 28.17], [-8.36, 10.8, 28.4], [2.59, 4.15, 28.06], [-5.09, 8.1, 28.06], [2.48, 2.54, 27.83], [-2.03, 4.96, 27.65], [-1.8, 6.55, 27.37], [-5.86, 6.88, 27.33], [-7.11, 10.08, 27.68], [-3.55, 4.48, 27.34], [-6.47, 13.54, 27.27], [-4.09, 8.85, 27.02], [1.92, 4.98, 26.86], [-1.02, 4.25, 26.61], [-6.16, 11.15, 26.9], [-7.87, 9.13, 26.61], [0.28, 6.23, 26.01], [-3.98, 10.78, 25.79]], "relaxed_positions_A": [[-11.39, 11.39, 6.64], [-1.9, 5.69, 8.14], [-1.89, 1.91, 8.14], [3.79, 3.8, 10.36], [0.0, 3.8, 9.82], [-1.9, 5.69, 12.03], [1.9, 5.69, 12.03], [0.0, 0.0, 13.93], [0.0, 3.8, 13.93], [-1.9, 5.69, 15.83], [1.9, 5.69, 15.83], [0.0, 0.0, 17.73], [0.0, 3.8, 17.73], [-1.9, 5.81, 19.66], [-1.91, 1.96, 19.63], [-0.04, 0.2, 21.55], [0.03, 3.9, 21.67], [-1.52, 5.81, 23.51], [-1.86, 2.06, 23.45], [0.54, 2.31, 26.01], [-3.79, 3.79, 6.64], [-5.7, 9.49, 8.14], [-5.69, 5.7, 8.14], [-0.0, 7.59, 10.36], [-3.8, 7.6, 9.82], [-5.69, 9.49, 12.03], [-1.9, 9.49, 12.03], [-3.8, 3.8, 13.93], [-3.8, 7.59, 13.93], [-5.69, 9.49, 15.83], [-1.9, 9.49, 15.83], [-3.8, 3.8, 17.73], [-3.8, 7.59, 17.73], [-5.68, 9.42, 19.73], [-1.98, 9.46, 19.71], [-3.69, 3.83, 21.59], [-3.8, 7.51, 21.63], [-5.94, 9.19, 23.9], [-2.37, 9.38, 23.63], [-3.79, 6.75, 25.39], [-7.59, 7.59, 6.64], [-9.49, 13.28, 8.14], [-9.48, 9.5, 8.14], [-3.8, 11.39, 10.36], [-7.59, 11.39, 9.82], [-9.49, 13.29, 12.03], [-5.69, 13.29, 12.03], [-7.59, 7.59, 13.93], [-7.59, 11.39, 13.93], [-9.49, 13.29, 15.83], [-5.69, 13.29, 15.83], [-7.59, 7.59, 17.73], [-7.59, 11.39, 17.73], [-9.43, 13.27, 19.48], [-5.72, 13.24, 19.67], [-3.77, 11.38, 21.54], [-7.63, 11.47, 21.32], [-9.37, 13.41, 23.0], [-5.77, 12.77, 23.68], [-8.07, 11.26, 24.77], [-0.01, 3.19, 47.1], [-4.32, 7.67, 46.81], [0.07, 0.93, 46.87], [2.18, 2.68, 46.5], [-2.87, 9.52, 46.62], [-5.99, 8.88, 46.29], [0.42, 5.27, 46.47], [-8.8, 11.67, 45.9], [-4.21, 5.6, 45.67], [3.17, 3.74, 45.76], [-1.69, 3.32, 45.58], [-2.2, 7.29, 45.64], [-1.93, 8.88, 45.47], [-6.51, 11.31, 45.24], [1.21, 5.81, 45.16], [-6.64, 9.7, 45.06], [-6.99, 14.41, 45.03], [-8.25, 9.51, 44.93], [2.26, 4.63, 44.72], [-2.2, 5.38, 44.26], [-2.38, 9.27, 43.93], [0.21, 6.13, 43.95], [-8.64, 12.35, 43.82], [-5.9, 9.14, 43.7], [-6.14, 12.91, 43.31], [0.71, 2.17, 42.73], [-3.89, 5.04, 42.56], [-1.36, 3.9, 42.51], [-1.71, 8.71, 42.56], [-9.42, 12.58, 42.43], [-2.05, 7.13, 42.3], [-6.23, 9.39, 42.14], [-6.1, 10.98, 41.78], [-9.92, 11.19, 41.76], [-0.21, 3.08, 41.77], [-7.76, 9.0, 41.73], [0.39, 6.48, 41.59], [-8.3, 13.22, 41.44], [-2.14, 9.57, 41.26], [-5.14, 8.66, 41.19], [0.69, 4.1, 40.87], [-1.03, 2.18, 40.66], [-3.73, 6.74, 40.48], [-3.94, 10.72, 40.33], [-8.0, 11.06, 40.03], [3.18, 3.65, 39.88], [-3.31, 4.41, 39.7], [-1.23, 6.28, 39.48], [-6.79, 13.11, 39.16], [-9.79, 12.21, 39.1], [-3.64, 8.57, 38.92], [-0.93, 3.9, 38.77], [-7.97, 8.99, 38.63], [-0.33, 7.31, 38.58], [-5.81, 6.8, 38.6], [-5.83, 10.8, 38.58], [-5.7, 12.4, 38.22], [1.53, 3.27, 38.08], [-2.53, 9.21, 37.91], [1.18, 1.7, 37.81], [0.84, 6.58, 37.76], [-0.43, 1.55, 37.71], [-1.27, 8.22, 37.62], [-5.75, 8.78, 37.12], [-6.0, 12.68, 36.65], [-3.38, 9.49, 36.57], [-0.68, 4.38, 36.55], [-9.45, 12.57, 36.47], [1.68, 5.09, 35.99], [-2.79, 5.65, 35.5], [-7.43, 8.53, 35.41], [-4.9, 7.3, 35.35], [-5.25, 12.17, 35.31], [-1.53, 4.66, 35.21], [-5.58, 10.6, 35.03], [-9.75, 12.86, 34.9], [1.78, 3.07, 34.54], [-2.05, 3.28, 34.52], [-3.73, 6.56, 34.53], [0.11, 1.09, 34.49], [-3.13, 9.96, 34.35], [-0.43, 5.31, 34.2], [-5.66, 13.04, 34.02], [-8.66, 12.14, 33.95], [-2.83, 7.58, 33.63], [-4.54, 5.65, 33.42], [-7.25, 10.22, 33.24], [-7.45, 14.2, 33.09], [-0.13, 3.15, 32.79], [-0.33, 7.13, 32.64], [-6.83, 7.89, 32.46], [-4.75, 9.76, 32.24], [1.08, 5.2, 31.92], [-1.92, 4.3, 31.86], [-7.15, 12.04, 31.68], [-4.45, 7.38, 31.53], [-0.09, 1.08, 31.39], [-3.85, 10.79, 31.36], [-9.33, 10.3, 31.41], [2.06, 2.88, 31.41], [2.17, 4.47, 31.0], [-2.01, 6.74, 30.82], [-6.02, 12.71, 30.72], [-2.36, 5.17, 30.56], [-2.72, 9.98, 30.55], [-3.97, 5.01, 30.52], [-4.77, 11.72, 30.4], [-9.29, 12.34, 29.91], [1.85, 4.65, 29.42], [-6.85, 13.03, 29.38], [-4.16, 7.59, 29.22], [-1.66, 4.62, 29.19], [-1.84, 8.54, 28.77], [-6.2, 9.18, 28.6], [0.4, 0.61, 28.15], [-8.38, 10.81, 28.35], [2.59, 4.16, 28.05], [-5.11, 8.1, 28.02], [2.47, 2.56, 27.82], [-2.03, 4.95, 27.63], [-1.82, 6.54, 27.34], [-5.87, 6.87, 27.29], [-7.13, 10.09, 27.63], [-3.55, 4.47, 27.31], [-6.5, 13.55, 27.27], [-4.11, 8.84, 26.96], [1.94, 4.99, 26.83], [-1.01, 4.25, 26.58], [-6.19, 11.16, 26.82], [-7.9, 9.15, 26.54], [0.28, 6.23, 25.99], [-3.99, 10.78, 25.77]], "largest_force_eV_per_A": 0.065}, "notes_on_the_results": {"warnings": ["TlCl's bare levels, and so the dipole, are those of its partly filled plane, and may be far from a real surface's. So may the line-up, where the crystals hardly bond.", "Alone, the slab of La₂Si₂O₇ has states deep in its gap, as a face that isn't fully reconstructed does. Its bare levels, the dipole and the work may therefore be far from a real surface's, and so may the line-up where the crystals hardly bond.", "The joined cell has rearranged, moving an atom of Tl in TlCl by 1.7 Å, and another search could end elsewhere.", "The crystals have begun to react or mix, and the values include that. These atoms have lost at least half of their shortest bonds to their own crystal, and are bonded to the other: 1 Tl of TlCl (from Cl to O).", "The comparison with measurements had no search of the whole zone, and took every spin–orbit shift from r²SCAN, so it doesn't test how the edges of TlCl are found here."]}, "run_times": ["structure search with the learned potential PET-MAD and D3 (192 atoms): 895 s on 16 vCPUs (AMD EPYC).", "r²SCAN+rVV10 potentials and edges of a bulk crystal in our DFT code, 2 runs (2 to 44 atoms): 4 to 11 s each on 16 vCPUs (AMD EPYC).", "HSE06 band edges of a bulk crystal in our DFT code (2 atoms): 4 s on 16 vCPUs (AMD EPYC).", "HSE06 band edges of a bulk crystal in our DFT code (44 atoms): 19 s on 60 vCPUs (AMD EPYC).", "r²SCAN+rVV10 relaxation of a slab in our DFT code, 3 runs (60 to 192 atoms): 85 to 1,044 s each on 16 vCPUs (AMD EPYC, Intel Xeon).", "r²SCAN+rVV10 single point of a slab in our DFT code, 3 runs (60 to 192 atoms): 29 to 323 s each on 16 vCPUs (AMD EPYC).", "HSE06 band edges of TlCl, at listed points and over the zone, in our DFT code (2 atoms): 6 s on 16 vCPUs (AMD EPYC).", "HSE06 band edges of TlCl over the zone, without and with spin–orbit coupling, each started from r²SCAN, in our DFT code (2 atoms): 19 s on 16 vCPUs (Intel Xeon).", "HSE06 band edges of La₂Si₂O₇, at listed points and over the zone, in our DFT code (44 atoms): 33 s on 16 vCPUs (Intel Xeon)."]}